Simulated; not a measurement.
{"property": "cleavage with guests", "host": "Cu", "host_structure": "fcc", "plane": "(1 1 1)", "guest": "Mg on Cu sites", "coverage": "4.52 per nm², which is 1 in 4 of the plane's own cells", "series": ["The cleavage of fcc Cu on (1 1 1), with guests on Cu sites, 1 in 4 cells", "The cleavage of fcc Cu on (1 1 1), with Mg on Cu sites"], "definition": "The guests lie in an ordered sheet at the cut. The work of separation is the energy to part the crystal at a cut, per unit area, and so is the sum of the two new faces' energies. The rigid one moves the two sides apart with no atom relaxed, and the traction is its slope with the opening. The relaxed work's change for each guest is the guest's energy on the new face less that in the crystal, which is the segregation energy in Rice and Wang's theory of embrittlement. A negative one weakens the crystal. The number of guests is fixed, as in a fast fracture, and every cell is neutral. The relaxed work takes them from their lowest form in the crystal to their lowest on a face, and the rigid one parts the crystal as it has relaxed around them. The rigid values are those of one cut. The cut one layer further along, or one that leaves the guests on the other half, can be weaker. Other defects of the same atoms in the crystal, such as an interstitial guest beside a vacancy, weren't searched, and may be lower. The z axis is the plane's normal, so a slab's upper face is (1 1 1).", "method": "r²SCAN in VASP 6.6.1 (a patched build), on 28 sites that are 14.4 Å thick, in a cell of 5.05 × 5.05 Å at 60°, with about 12.5 Å of vacuum once they're apart. The learned potential PET-MAD ranked the plane's cuts, of which r²SCAN's lowest was taken, and searched the clean faces for a reconstruction in this cell. It then relaxed the guest from the faces' outermost Cu sites, and from each sort of Cu site in the crystal, in 22 relaxations. r²SCAN relaxed the lowest forms, and every value and structure here is DFT's. In the crystal the plane's lattice and the cell's lean were held, and its height relaxed on the coarser mesh, so the traction at no opening isn't quite zero. The guest was given no moment of its own in its relaxations. Proposed forms in which a layer peels off, or a whole dense plane of a clean face slides onto other sites, were left out, since in a metastable crystal they begin another phase. The slab's middle, with 4 of its atoms, was held as in the crystal. The rest was relaxed on 36 k-points, and the energy is on 108 k-points, with Methfessel–Paxton smearing of 0.3 eV and, where its faces differ, a dipole correction. A relaxation had that only if the slab has a gap and its two vacuum levels differ by over 1 eV. The closed cell has the same points in the plane, and its cut was opened by lengthening its third vector, with fewer points along that as it opens, which can move the curve's tail by up to 3% of the work. All values are from plane waves to 600 eV and the PAW datasets Cu_GW and Mg. Stresses were corrected for the basis's Pulay stress. The clean cells were run without spin. PBEsol, RPBE and r²SCAN+rVV10 repeated the key energies, and the traction at r²SCAN's peak, as single points on its structures, strained to their own lattices, but for r²SCAN+rVV10, which is on r²SCAN's. The other functionals had the starting moments of r²SCAN's magnetic states, and tried no others. Bader's charges are from critic2. Neighbours are listed out to 3.08 Å, or to 1.22 times the nearest one's distance if that is more, and gaps are those on the k-mesh. There is no spin–orbit coupling, zero-point motion or temperature.", "known_errors": "On the cases calculated so far, the main method missed its check against published measurements, most of them taken from abstracts or at second hand: against solutes' measured enthalpies of segregation to elements' surfaces, the sign was right in 63 of 69. The size was off by 85% (0.33 eV) at the median of 30, and typically 1.7 times the measured one, and the order was right in 87% of the pairs whose measurements differ by over 30%. In a few tests, a finer k-mesh, a thicker slab or single points in a second code, our DFT code, moved a guest's change in the relaxed work by about 0.01 eV, or under 1% of its cell's work. A harder search of 9 random cases moved none by over 0.01 eV. Those forms are included, but a face, or a guest on a site, may have a lower one too. The changes in the rigid work and the traction depend far more on the guest's form, and on how it lies to the cut: with N in AlN, two equally low forms give the first as 0.0 and −1.0 eV. ", "change_in_the_relaxed_work_eV_per_guest": {"r2SCAN": -0.66, "PBEsol": -0.7, "RPBE": -0.39, "r2SCAN+rVV10": -0.75}, "agreement_on_that_change": "The methods agree on the sign. They span 0.36 eV, or 58% of their mean size.", "change_in_the_relaxed_work_percent": {"r2SCAN": -15.3, "PBEsol": -15.5, "RPBE": -11.9, "r2SCAN+rVV10": -14.6}, "change_in_the_rigid_work_eV_per_guest": {"r2SCAN": -0.31, "PBEsol": -0.33, "RPBE": -0.17, "r2SCAN+rVV10": -0.38}, "change_in_the_peak_traction_percent": {"r2SCAN": -8.3, "PBEsol": -9.4, "RPBE": -7.8, "r2SCAN+rVV10": -8.4}, "agreement_on_the_traction's_change": "The methods agree on the sign. They span 1.6 percentage points, or 19% of their mean size.", "relaxed_work_of_separation_J_per_m2": {"with_guests": {"r2SCAN": 2.66, "PBEsol": 2.78, "RPBE": 1.959, "r2SCAN+rVV10": 3.18}, "clean": {"r2SCAN": 3.14, "PBEsol": 3.29, "RPBE": 2.22, "r2SCAN+rVV10": 3.72}}, "peak_traction_GPa": {"with_guests": {"r2SCAN": 20.4, "PBEsol": 21.5, "RPBE": 16.0, "r2SCAN+rVV10": 22.0}, "clean": {"r2SCAN": 22.2, "PBEsol": 23.7, "RPBE": 17.3, "r2SCAN+rVV10": 24.0}}, "cut": {"bonds_broken_in_the_cell": "12 Cu–Cu of 2.53 Å", "outermost_atoms": "4 Cu on both faces", "gap_between_its_atomic_planes_ang": 2.06}, "perfect_crystal_r2SCAN": {"space_group": "Fm-3m (225)", "conventional_cell_to_which_the_indices_refer": {"a_ang": 3.573}, "atoms": [{"element": "Cu", "neighbours_ang": "12 Cu at 2.527", "bader_charge_e": 0.0}]}, "guest_in_the_crystal_r2SCAN": {"distance_from_the_cut's_middle_ang": 1.07, "neighbours_ang": "6 Cu at 2.527, 6 Cu at 2.604", "bader_charge_e": 1.52, "expansion_along_the_normal_ang": 0.14, "starts_on_the_coarser_mesh": [{"start": "one of the search's", "ended": "as the one given"}], "structure": {"cell_ang": [[5.053, 0.0, 0.0], [2.527, 4.376, 0.0], [-2.527, -1.459, 14.583]], "atoms_ang": ["Cu 1.263 0.729 1.034", "Cu 2.523 1.457 3.146", "Cu 3.790 2.188 5.211", "Cu 5.051 2.916 7.279", "Cu 6.317 3.647 9.321", "Cu 7.565 4.367 11.397", "Cu 2.511 2.927 1.103", "Cu 3.790 3.652 3.146", "Cu 5.051 4.378 5.220", "Cu 6.317 5.109 7.279", "Cu 7.576 5.837 9.354", "Cu 8.844 6.583 11.397", "Cu 10.107 7.294 13.541", "Cu 3.790 0.711 1.103", "Cu 5.057 1.457 3.146", "Cu 6.317 2.185 5.220", "Cu 7.583 2.916 7.279", "Cu 8.844 3.642 9.354", "Cu 10.122 4.367 11.397", "Cu 11.370 5.106 13.541", "Cu 5.069 2.927 1.103", "Cu 6.317 3.647 3.179", "Cu 7.583 4.378 5.220", "Cu 8.844 5.106 7.288", "Cu 10.111 5.837 9.354", "Cu 11.370 6.565 11.466", "Cu 12.634 7.294 13.541", "Mg 8.844 5.106 13.541"]}}, "guest_on_a_face_r2SCAN": {"face": "upper", "height_over_the_host's_outermost_atom_ang": 0.68, "neighbours_ang": "6 Cu at 2.618, 3 Cu at 3.048", "bader_charge_e": 1.41, "work_function_eV": {"upper_face": 4.04, "lower_face": 4.85}, "starts_on_the_coarser_mesh": [{"start": "one of the search's", "ended": "as the one given"}], "structure": {"cell_ang": [[5.053, 0.0, 0.0], [2.527, 4.376, 0.0], [0.0, 0.0, 24.9]], "atoms_ang": ["Cu 1.264 0.729 6.289", "Cu 2.527 1.458 8.332", "Cu 3.791 2.188 10.383", "Cu 5.054 2.917 12.439", "Cu 6.317 3.647 14.502", "Cu 7.593 4.383 16.559", "Cu 2.527 2.917 6.290", "Cu 3.791 3.647 8.332", "Cu 5.054 4.376 10.383", "Cu 6.317 5.106 12.439", "Cu 7.584 5.833 14.497", "Cu 8.844 6.550 16.559", "Cu 10.111 7.292 18.559", "Cu 3.791 0.729 6.290", "Cu 5.054 1.458 8.332", "Cu 6.317 2.188 10.383", "Cu 7.581 2.917 12.439", "Cu 8.844 3.650 14.497", "Cu 10.096 4.383 16.559", "Cu 11.371 5.109 18.559", "Cu 5.054 2.917 6.290", "Cu 6.317 3.647 8.332", "Cu 7.580 4.376 10.383", "Cu 8.844 5.106 12.439", "Cu 10.105 5.833 14.497", "Cu 11.371 6.564 16.525", "Cu 12.631 7.292 18.559", "Mg 8.844 5.106 19.243"]}}, "clean_slab_r2SCAN": {"work_function_eV": 4.85, "largest_move_from_the_crystal's_sites_ang": 0.03}, "rigid_opening_with_guests_r2SCAN": {"columns": ["opening_ang", "energy_J_per_m2", "traction_GPa"], "rows": ["0 | 0.0 | 0.27", "0.25 | 0.253 | 16.8", "0.45 | 0.635 | 20.3", "0.5 | 0.736 | 20.4", "0.65 | 1.038 | 19.7", "0.9 | 1.495 | 16.7", "1.4 | 2.152 | 10.0", "2.2 | 2.672 | 3.76", "apart | 2.925 | –"]}, "rigid_opening_clean_r2SCAN": {"columns": ["opening_ang", "energy_J_per_m2", "traction_GPa"], "rows": ["0 | 0.0 | -0.19", "0.25 | 0.274 | 18.7", "0.45 | 0.694 | 22.2", "0.65 | 1.133 | 21.2", "0.9 | 1.622 | 17.8", "1.4 | 2.318 | 10.5", "2.2 | 2.866 | 4.09", "apart | 3.148 | –"]}, "run_times": ["r²SCAN relaxation of the crystal, in VASP (1 atoms): 227 s on 16 vCPUs (AMD EPYC).", "a search of cuts and their faces on the learned potential PET-MAD (7 atoms): 66 s on 16 vCPUs (Intel Xeon).", "r²SCAN relaxation of a slab, in VASP (7 atoms): 104 s on 16 vCPUs (AMD EPYC).", "r²SCAN relaxation of a slab, from a shake, in VASP (7 atoms): 236 s on 16 vCPUs (AMD EPYC).", "a search of faces in a wider cell on the learned potential PET-MAD (28 atoms): 185 s on 16 vCPUs (AMD EPYC).", "r²SCAN relaxation of a slab, in VASP, 2 runs (28 atoms): 208 to 512 s each on 32 vCPUs (AMD EPYC).", "r²SCAN relaxation of a slab, from a shake, in VASP (28 atoms): 1,334 s on 32 vCPUs (AMD EPYC).", "a search of a guest's sites on the learned potential PET-MAD (28 atoms): 120 s on 16 vCPUs (AMD EPYC).", "r²SCAN single point of the closed cell, in VASP, 3 runs (28 atoms): 262 to 1,011 s each on 32 vCPUs (AMD EPYC, Intel Xeon).", "r²SCAN single point of a slab, in VASP, 4 runs (28 atoms): 342 to 851 s each on 32 vCPUs (AMD EPYC, Intel Xeon).", "r²SCAN single point of a partly opened cut, in VASP, 13 runs (28 atoms): 293 to 592 s each on 32 vCPUs (AMD EPYC, Intel Xeon).", "PBEsol relaxation of the crystal, in VASP (1 atoms): 38 s on 16 vCPUs (AMD EPYC).", "PBEsol single point of the closed cell, in VASP, 2 runs (28 atoms): 480 to 510 s each on 32 vCPUs (AMD EPYC).", "PBEsol single point of a slab, in VASP, 4 runs (28 atoms): 281 to 365 s each on 32 vCPUs (AMD EPYC, Intel Xeon).", "PBEsol single point of a partly opened cut, in VASP, 2 runs (28 atoms): 206 to 288 s each on 32 vCPUs (AMD EPYC).", "RPBE relaxation of the crystal, in VASP (1 atoms): 43 s on 16 vCPUs (AMD EPYC).", "RPBE single point of the closed cell, in VASP, 2 runs (28 atoms): 441 to 550 s each on 32 vCPUs (AMD EPYC).", "RPBE single point of a slab, in VASP, 4 runs (28 atoms): 243 to 365 s each on 32 vCPUs (AMD EPYC, Intel Xeon).", "RPBE single point of a partly opened cut, in VASP, 2 runs (28 atoms): 268 to 357 s each on 32 vCPUs (AMD EPYC, Intel Xeon).", "r²SCAN+rVV10 single point of the closed cell, in VASP, 2 runs (28 atoms): 689 to 982 s each on 32 vCPUs (AMD EPYC).", "r²SCAN+rVV10 single point of a slab, in VASP, 4 runs (28 atoms): 476 to 781 s each on 32 vCPUs (AMD EPYC, Intel Xeon).", "r²SCAN+rVV10 single point of a partly opened cut, in VASP, 2 runs (28 atoms): 475 to 1,889 s each on 32 vCPUs (AMD EPYC).", "r²SCAN relaxation of the crystal with its guest, in VASP (28 atoms): 671 s on 32 vCPUs (AMD EPYC)."]}